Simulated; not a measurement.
{"subject": "Diffusion of S in place of Si, with one Si vacancy, along the Σ11 (113)[1-10] symmetric tilt boundary of NiSi2 (fluorite)", "series": ["Vacancies, alone or with a guest, diffusing along the Σ11 (113)[1-10] symmetric tilt boundary of NiSi2 (fluorite), in which the moving element changes", "Diffusion of S in place of Si, with one Si vacancy, along grain boundaries of NiSi2 (fluorite), in which the boundary changes"], "method": "Plane-wave PAW r²SCAN in our DFT code, at a cutoff of 480 eV, with no spin–orbit coupling, zero-point energy, tunnelling or entropy. The periodic cell has 126 sites and one defect, 8.5 Å from its images. Its size is fixed, as are the atoms at its second boundary, 11.7 Å away. The perfect crystal's cell has 96 sites, and meshes that are about as dense. A learned potential proposed the defect's forms and the hops between them, some of several atoms at once, within about 4.5 Å of the boundary. An optimiser of ours then relaxed on r²SCAN's forces the forms that might be lowest, and the forms and saddles of the lowest routes, aiming at 0.03 eV/Å, on 5 k-points and with a Gaussian smearing of 0.25 eV. Those runs had no spin. It passed by those of the host's hops that the potential, corrected by the case's DFT results, put about 0.3 eV or more under their route's top. Hops in which atoms pass from site to site in a ring round the cell, or that take an antisite about half its width from the rest of the defect, were left out. Each relaxed hop was traced from end to end, in steps that move no atom by more than about 1 Å, so a short one may have no points but its ends and its top. No frequencies were calculated. Each energy is a single point on 35 k-points, with a search for lower electronic states, extrapolated from a smearing of 0.15 eV. There the program solves a few k-points and interpolates to the rest, and the search's trials take a coarser mesh. The other methods are such single points on r²SCAN's deciding structures, on 35 k-points, scaled to their own volume of NiSi2: PBEsol (360 eV, lengths × 1.0007) and RPBE (360 eV, lengths × 1.0174). Lengths, charges and moments are r²SCAN's. A route is a chain of hops that carries S on without end, at least partly along the named direction, and its migration barrier is its highest point over that defect's lowest form. A guest and its vacancy or extra atom travel together, within about half the cell's width, so routes on which they part are left out. Of the host's atoms only Si was sent from site to site, so forms and routes with antisites weren't sought, though any that turned up count. They could raise or lower the barrier. Each migration barrier counts from the lowest state in its own cell, so where the boundary binds the mover it can have a higher one than the crystal and still carry more.", "known_errors": "In random cases without a gap, a second search, twice as hard and on another potential, changed the easiest direction's value by 0.03 eV on average (2% of the mean value), and by over 0.1 eV in 4 of 32, and the other direction's by 0.02 eV on average (1% of the mean value), and by over 0.1 eV in 3 of 32. In tests, mostly of metals' grain boundaries, a new search in a cell of about twice the area changed the easiest direction's value by 0.15 eV on average (8% of the mean value), and by over 0.1 eV in 7 of 12, and the other direction's by 0.13 eV on average (6% of the mean value), and by over 0.1 eV in 3 of 11. One ordered boundary or interface at 0 K isn't a real one, which is more disordered and has many routes. ", "lab_check": "Too few measurements could be compared to pass or fail our migration barriers in conducting compounds. The mean error of r²SCAN was 1.56 eV for 3 loosely measured activation energies of guests in films of TiN (205% of their size, with all of ours too high). Such measurements disagree widely, and a film may have open gaps between its grains.", "clean_boundary": {"method": "r²SCAN", "crystal": "fluorite", "sigma": 11, "disorientation_deg": 50.48, "energy_J_m2": 0.734, "excess_volume_A": 0.31, "work_of_separation_J_m2": 2.15, "roomiest_hole_radius_A": 2.31, "roomiest_hole_radius_in_the_bulk_A": 2.33, "repeat_in_coincidence_cells": 1, "found_by": "A search of 2,707 trials on interatomic potentials, ranked by the learned PET-MAD, varied the grains' slide, the boundary's number of atoms and its repeat, at the crystal's composition. r²SCAN relaxed the lowest candidates, and this is the lowest of those that ended soundly, or the simplest that ties with it.", "parted_faces": "That work of separation is to the faces that its cut leaves. "}, "in_the_perfect_crystal": [{"defect": "S in place of Si, with one Si vacancy", "searched": {"PET-MAD": {"starts": 109, "forms": 13, "paths": 83}, "r²SCAN": {"forms": 2, "paths": 2, "further_tops_looked_at": 6}}, "forms": [{"form": "A", "S": {"neighbours_A": {"Ni": [2.29, 2.29, 2.46, 2.47]}, "next_atom_beyond_those_A": 2.76, "Voronoi_volume_A3": 16.4, "from_the_nearest_Si_site_A": 0.22, "Bader_charge_e": -0.58}, "emptiest_Si_site_before_it_was_emptied": {"neighbours_A": {"Ni": [2.33, 2.33, 2.33, 2.33], "Si": [2.69, 2.69, 2.69, 2.69, 2.69, 2.69]}, "next_atom_beyond_those_A": 3.81, "Voronoi_volume_A3": 14.0}, "nearest_atom_to_that_site_now_A": 2.41, "S_to_that_A": 2.47, "over_the_lowest_form_eV": {"r²SCAN": 0.0}}, {"form": "B", "S": {"neighbours_A": {"Ni": [2.29, 2.37, 2.37, 2.37], "Si": [2.76, 2.76, 2.77, 2.78, 2.78, 2.78]}, "next_atom_beyond_those_A": 3.78, "Voronoi_volume_A3": 14.9, "from_the_nearest_Si_site_A": 0.03, "Bader_charge_e": -0.57}, "emptiest_Si_site_before_it_was_emptied": {"neighbours_A": {"Ni": [2.33, 2.33, 2.33, 2.33], "Si": [2.69, 2.69, 2.69, 2.69, 2.69, 2.69]}, "next_atom_beyond_those_A": 3.81, "Voronoi_volume_A3": 14.0}, "nearest_atom_to_that_site_now_A": 2.43, "S_to_that_A": 3.79, "over_the_lowest_form_eV": {"r²SCAN": 0.52}}], "main_hops": [{"hop": 1, "between_forms": ["A", "A"], "atoms_that_move_A": [["S", 2.25]], "S_at_the_top": {"neighbours_A": {"Ni": [2.17, 2.18]}, "next_atom_beyond_those_A": 2.6, "Voronoi_volume_A3": 16.7, "Bader_charge_e": -0.73}, "top_over_its_two_ends_eV": {"r²SCAN": [0.58, 0.58]}, "top_over_the_lowest_form_eV": {"r²SCAN": 0.58}}, {"hop": 2, "between_forms": ["B", "A"], "atoms_that_move_A": [["Si", 2.51]], "Si_at_the_top": {"neighbours_A": {"Ni": [2.14, 2.15]}, "next_atom_beyond_those_A": 2.72, "Voronoi_volume_A3": 17.3, "Bader_charge_e": 0.62}, "top_over_its_two_ends_eV": {"r²SCAN": [1.04, 1.56]}, "top_over_the_lowest_form_eV": {"r²SCAN": 1.56}}], "lowest_route_in_any_direction": {"hops_in_a_repeat": 10, "repeat_A": 5.38, "highest_hop": 2, "migration_barrier_eV": {"r²SCAN": 1.56, "PBEsol": 1.4, "RPBE": 1.36}}}], "at_the_boundary": [{"defect": "S in place of Si, with one Si vacancy", "searched": {"PET-MAD": {"starts": 538, "forms": 238, "paths": 626}, "r²SCAN": {"forms": 37, "paths": 21, "further_tops_looked_at": 18}}, "forms": [{"form": "A", "S": {"height_A": 0.0, "neighbours_A": {"Si": [2.16], "Ni": [2.19, 2.19]}, "next_atom_beyond_those_A": 2.87, "Voronoi_volume_A3": 16.9, "from_the_nearest_Si_site_A": 0.49, "Bader_charge_e": -0.97}, "emptiest_Si_site_before_it_was_emptied": {"height_A": 0.0, "neighbours_A": {"Ni": [2.37, 2.37, 2.4], "Si": [2.4, 2.45, 2.66, 2.66]}, "next_atom_beyond_those_A": 3.23, "Voronoi_volume_A3": 14.8}, "nearest_atom_to_that_site_now_A": 1.69, "S_to_that_A": 5.26, "host_atoms_well_off_their_sites": 2, "over_the_lowest_form_eV": {"r²SCAN": 0.0}}, {"form": "B", "S": {"height_A": 0.0, "neighbours_A": {"Si": [2.16], "Ni": [2.19, 2.19]}, "next_atom_beyond_those_A": 2.87, "Voronoi_volume_A3": 16.9, "from_the_nearest_Si_site_A": 1.17, "Bader_charge_e": -0.97}, "emptiest_Si_site_before_it_was_emptied": {"height_A": 0.0, "neighbours_A": {"Ni": [2.37, 2.37, 2.4], "Si": [2.4, 2.45, 2.66, 2.66]}, "next_atom_beyond_those_A": 3.23, "Voronoi_volume_A3": 14.8}, "nearest_atom_to_that_site_now_A": 1.66, "S_to_that_A": 4.42, "host_atoms_well_off_their_sites": 2, "over_the_lowest_form_eV": {"r²SCAN": 0.01}}, {"form": "C", "S": {"height_A": 0.04, "neighbours_A": {"Si": [2.12], "Ni": [2.17, 2.19]}, "next_atom_beyond_those_A": 2.82, "Voronoi_volume_A3": 16.8, "from_the_nearest_Si_site_A": 1.19, "Bader_charge_e": -1.0}, "emptiest_Si_site_before_it_was_emptied": {"height_A": 0.0, "neighbours_A": {"Ni": [2.29, 2.29, 2.5], "Si": [2.4, 2.45, 2.54, 2.54]}, "next_atom_beyond_those_A": 3.35, "Voronoi_volume_A3": 15.3}, "nearest_atom_to_that_site_now_A": 1.7, "S_to_that_A": 2.37, "host_atoms_well_off_their_sites": 1, "over_the_lowest_form_eV": {"r²SCAN": 0.29}}, {"form": "D", "S": {"height_A": 0.0, "neighbours_A": {"Si": [2.15], "Ni": [2.17, 2.18]}, "next_atom_beyond_those_A": 2.85, "Voronoi_volume_A3": 17.3, "from_the_nearest_Si_site_A": 0.51, "Bader_charge_e": -1.0}, "emptiest_Si_site_before_it_was_emptied": {"height_A": 0.0, "neighbours_A": {"Ni": [2.37, 2.37, 2.4], "Si": [2.4, 2.45, 2.66, 2.66]}, "next_atom_beyond_those_A": 3.23, "Voronoi_volume_A3": 14.8}, "nearest_atom_to_that_site_now_A": 2.35, "S_to_that_A": 2.35, "over_the_lowest_form_eV": {"r²SCAN": 0.33}}, {"form": "E", "S": {"height_A": 0.06, "neighbours_A": {"Si": [2.12], "Ni": [2.18, 2.19]}, "next_atom_beyond_those_A": 2.94, "Voronoi_volume_A3": 17.2, "from_the_nearest_Si_site_A": 0.6, "Bader_charge_e": -1.01}, "emptiest_Si_site_before_it_was_emptied": {"height_A": 1.33, "neighbours_A": {"Ni": [2.34, 2.35, 2.38, 2.41], "Si": [2.6, 2.66, 2.66, 2.74, 2.76]}, "next_atom_beyond_those_A": 3.23, "Voronoi_volume_A3": 14.8}, "nearest_atom_to_that_site_now_A": 2.37, "S_to_that_A": 3.09, "host_atoms_well_off_their_sites": 1, "over_the_lowest_form_eV": {"r²SCAN": 0.79}}, {"form": "F", "S": {"height_A": 0.68, "neighbours_A": {"Si": [2.1, 2.52], "Ni": [2.23, 2.29]}, "next_atom_beyond_those_A": 2.98, "Voronoi_volume_A3": 17.2, "from_the_nearest_Si_site_A": 1.38, "Bader_charge_e": -1.01}, "emptiest_Si_site_before_it_was_emptied": {"height_A": 0.0, "neighbours_A": {"Ni": [2.29, 2.29, 2.5], "Si": [2.4, 2.45, 2.54, 2.54]}, "next_atom_beyond_those_A": 3.35, "Voronoi_volume_A3": 15.3}, "nearest_atom_to_that_site_now_A": 2.09, "S_to_that_A": 2.63, "host_atoms_well_off_their_sites": 1, "over_the_lowest_form_eV": {"r²SCAN": 0.82}}, {"form": "G", "S": {"height_A": 0.05, "neighbours_A": {"Si": [2.2, 2.43], "Ni": [2.22, 2.24]}, "next_atom_beyond_those_A": 2.86, "Voronoi_volume_A3": 16.4, "from_the_nearest_Si_site_A": 0.48, "Bader_charge_e": -1.0}, "emptiest_Si_site_before_it_was_emptied": {"height_A": 2.09, "neighbours_A": {"Ni": [2.33, 2.34, 2.36, 2.38], "Si": [2.54, 2.6, 2.71, 2.74, 2.76, 2.85]}, "next_atom_beyond_those_A": 3.77, "Voronoi_volume_A3": 14.1}, "nearest_atom_to_that_site_now_A": 1.92, "S_to_that_A": 2.79, "host_atoms_well_off_their_sites": 3, "over_the_lowest_form_eV": {"r²SCAN": 1.63}}, {"form": "H", "S": {"height_A": 2.0, "neighbours_A": {"Ni": [2.25, 2.31, 2.42, 2.44], "Si": [2.6, 2.65, 2.85, 2.86, 2.86, 2.87]}, "next_atom_beyond_those_A": 3.72, "Voronoi_volume_A3": 14.9, "from_the_nearest_Si_site_A": 0.14, "Bader_charge_e": -0.6}, "emptiest_Si_site_before_it_was_emptied": {"height_A": 0.0, "neighbours_A": {"Ni": [2.37, 2.37, 2.4], "Si": [2.4, 2.45, 2.66, 2.66]}, "next_atom_beyond_those_A": 3.23, "Voronoi_volume_A3": 14.8}, "nearest_atom_to_that_site_now_A": 1.72, "S_to_that_A": 4.12, "host_atoms_well_off_their_sites": 1, "over_the_lowest_form_eV": {"r²SCAN": 1.72}}, {"form": "I", "S": {"height_A": 1.96, "neighbours_A": {"Ni": [2.25, 2.36, 2.38, 2.48], "Si": [2.56, 2.61]}, "next_atom_beyond_those_A": 2.88, "Voronoi_volume_A3": 16.1, "from_the_nearest_Si_site_A": 0.15, "Bader_charge_e": -0.64}, "emptiest_Si_site_before_it_was_emptied": {"height_A": 0.0, "neighbours_A": {"Ni": [2.37, 2.37, 2.4], "Si": [2.4, 2.45, 2.66, 2.66]}, "next_atom_beyond_those_A": 3.23, "Voronoi_volume_A3": 14.8}, "nearest_atom_to_that_site_now_A": 1.77, "S_to_that_A": 3.98, "host_atoms_well_off_their_sites": 2, "over_the_lowest_form_eV": {"r²SCAN": 2.04}}, {"form": "J", "S": {"height_A": 1.32, "neighbours_A": {"Ni": [2.21, 2.29, 2.43], "Si": [2.23, 2.74]}, "next_atom_beyond_those_A": 3.13, "Voronoi_volume_A3": 17.5, "from_the_nearest_Si_site_A": 1.04}, "emptiest_Si_site_before_it_was_emptied": {"height_A": 1.33, "neighbours_A": {"Ni": [2.34, 2.35, 2.38, 2.41], "Si": [2.6, 2.66, 2.66, 2.74, 2.76]}, "next_atom_beyond_those_A": 3.23, "Voronoi_volume_A3": 14.8}, "nearest_atom_to_that_site_now_A": 2.27, "S_to_that_A": 2.43, "host_atoms_well_off_their_sites": 3, "over_the_lowest_form_eV": {"r²SCAN": 2.11}}], "main_hops": [{"hop": 1, "between_forms": ["C", "F"], "atoms_that_move_A": [["S", 1.21], ["Si", 1.21]], "S_at_the_top": {"height_A": 0.33, "neighbours_A": {"Si": [2.07], "Ni": [2.21]}, "next_atom_beyond_those_A": 2.69, "Voronoi_volume_A3": 17.7, "Bader_charge_e": -0.99}, "top_over_its_two_ends_eV": {"r²SCAN": [0.89, 0.35]}, "top_over_the_lowest_form_eV": {"r²SCAN": 1.17}}, {"hop": 2, "between_forms": ["E", "D"], "atoms_that_move_A": [["Si", 2.46]], "Si_at_the_top": {"height_A": 1.2, "neighbours_A": {"Ni": [2.16, 2.17]}, "next_atom_beyond_those_A": 2.68, "Voronoi_volume_A3": 17.7, "Bader_charge_e": 0.56}, "top_over_its_two_ends_eV": {"r²SCAN": [0.96, 1.43]}, "top_over_the_lowest_form_eV": {"r²SCAN": 1.76}}, {"hop": 3, "between_forms": ["H", "G"], "atoms_that_move_A": [["S", 2.73], ["Si", 2.07]], "S_at_the_top": {"height_A": 1.21, "neighbours_A": {"Ni": [2.18, 2.2, 2.52], "Si": [2.35, 2.4, 2.64]}, "next_atom_beyond_those_A": 3.01, "Voronoi_volume_A3": 15.7, "Bader_charge_e": -0.88}, "top_over_its_two_ends_eV": {"r²SCAN": [0.62, 0.71]}, "top_over_the_lowest_form_eV": {"r²SCAN": 2.34}}, {"hop": 4, "between_forms": ["one that isn't listed", "one that isn't listed"], "atoms_that_move_A": [["Si", 2.48]], "Si_at_the_top": {"height_A": 1.44, "neighbours_A": {"Ni": [2.26, 2.26, 2.47], "Si": [2.51, 2.58]}, "next_atom_beyond_those_A": 2.98, "Voronoi_volume_A3": 17.0, "Bader_charge_e": 0.38}, "top_over_the_lowest_form_eV": {"r²SCAN": 2.41}}, {"hop": 5, "between_forms": ["one that isn't listed", "one that isn't listed"], "atoms_that_move_A": [["Si", 1.6], ["Si", 1.01]], "Si_at_the_top": {"height_A": 0.35, "neighbours_A": {"Si": [2.37, 2.6, 2.94], "Ni": [2.38, 2.43, 2.75, 2.88], "S": [2.81]}, "next_atom_beyond_those_A": 3.04, "Voronoi_volume_A3": 16.5, "Bader_charge_e": 0.29}, "top_over_the_lowest_form_eV": {"r²SCAN": 2.45}}, {"hop": 6, "between_forms": ["I", "J"], "atoms_that_move_A": [["Si", 2.13], ["Si", 1.31], ["S", 0.95]], "S_at_the_top": {"height_A": 1.39, "neighbours_A": {"Ni": [2.2, 2.32, 2.41], "Si": [2.22, 2.72]}, "next_atom_beyond_those_A": 3.09, "Voronoi_volume_A3": 17.3}, "top_over_its_two_ends_eV": {"r²SCAN": [0.44, 0.37]}, "top_over_the_lowest_form_eV": {"r²SCAN": 2.48}}, {"hop": 7, "between_forms": ["one that isn't listed", "one that isn't listed"], "atoms_that_move_A": [["Si", 2.15]], "Si_at_the_top": {"height_A": 0.49, "neighbours_A": {"Ni": [2.22, 2.23, 2.74], "Si": [2.35, 2.5, 2.57]}, "next_atom_beyond_those_A": 3.21, "Voronoi_volume_A3": 16.7, "Bader_charge_e": 0.41}, "top_over_the_lowest_form_eV": {"r²SCAN": 2.49}}], "lowest_route_along_[1-10]": {"hops_in_a_repeat": 8, "repeat_A": {"[1-10]": 3.81, "[33-2]": 0.0}, "highest_hop": 2, "migration_barrier_eV": {"r²SCAN": 1.76, "PBEsol": 1.64, "RPBE": 1.53}}, "lowest_route_along_[33-2]": {"hops_in_a_repeat": 21, "repeat_A": {"[1-10]": 1.9, "[33-2]": 6.32}, "highest_hop": 7, "migration_barrier_eV": {"r²SCAN": 2.49, "PBEsol": 2.29, "RPBE": 2.09}}}], "result": {"in the perfect crystal": {"migration_barrier_eV": {"r²SCAN": 1.56, "PBEsol": 1.4, "RPBE": 1.36}}, "along [1-10]": {"migration_barrier_eV": {"r²SCAN": 1.76, "PBEsol": 1.64, "RPBE": 1.53}}, "along [33-2]": {"migration_barrier_eV": {"r²SCAN": 2.49, "PBEsol": 2.29, "RPBE": 2.09}}, "segregation_energy_eV_negative_if_bound": {"r²SCAN": -1.37, "PBEsol": -1.21, "RPBE": -1.33}, "easiest_top_over_the_lowest_state_in_the_perfect_crystal_eV": {"r²SCAN": 0.38, "PBEsol": 0.42, "RPBE": 0.2}, "easiest_direction_less_the_perfect_crystal_eV": {"r²SCAN": 0.2, "PBEsol": 0.24, "RPBE": 0.16}, "agreement": "The methods agree on the sign. In r²SCAN, PBEsol and RPBE the migration barrier is higher along the boundary. They span 0.08 eV, or 33% of the largest.", "with_the_segregation_energy_counted": {"about": "That difference plus the segregation energy is the change in the activation energy of the flux that this defect carries, while it's dilute and in equilibrium with the perfect crystal. A strongly bound one soon fills its sites, and then gains less. Another defect may carry more.", "easiest_direction_less_the_perfect_crystal_eV": {"r²SCAN": -1.18, "PBEsol": -0.98, "RPBE": -1.16}, "agreement": "The methods agree on the sign. In r²SCAN, PBEsol and RPBE that flux has a lower activation energy along the boundary. They span 0.20 eV, or 17% of the largest."}, "second_code": "On the same structures and the relaxations' k-points, r²SCAN gives the easiest route a migration barrier of 1.77 eV in our DFT code and 1.78 eV in VASP, 0% apart.", "log10_rates": {"about": "The common logarithm of (kT/h) exp(−E/kT), per second, with that migration barrier as E. The prefactor is assumed, and entropies and correlation are left out, so it may be off by a few powers of ten. It's for a defect that is already there.", "at_100_C": {"easiest direction": {"r²SCAN": -10.9, "PBEsol": -9.3, "RPBE": -7.8, "spread": 3.1}, "perfect crystal": {"r²SCAN": -8.2, "PBEsol": -6.0, "RPBE": -5.5, "spread": 2.7}}, "at_400_C": {"easiest direction": {"r²SCAN": -0.0, "PBEsol": 0.9, "RPBE": 1.7, "spread": 1.7}, "perfect crystal": {"r²SCAN": 1.5, "PBEsol": 2.7, "RPBE": 3.0, "spread": 1.5}}}}, "structures": {"of": "S in place of Si, with one Si vacancy, at the boundary, relaxed in r²SCAN", "cell_A": [[5.7128, -6.3158, 0.0], [5.7128, 6.3158, 0.0], [0.0, 0.0, 23.3645]], "boundary_at_z_A": 11.68, "symbols": "Ni Ni Ni Ni Ni Ni Ni Ni Ni Si Si Si Si Si Si Si Si Si Si Si Si Ni Ni Ni Ni Ni Ni Ni Ni Ni Ni Ni Ni Ni Ni Ni Ni Ni Ni Ni Ni Ni Ni Ni Ni Ni Ni Ni Ni Ni Ni Ni Ni Ni Si Si Si Si Si Si Si Si Si Si Si Si Si Si Si Si Si Si Si Si Si Si Si Si Si Si Si Si Si Si Si Si Si Si Si Si Si Si Si Si Si Si Si Si Si Si Si Si Si Si Si Si Si Si Si Si Si Si Si Si Si Si Si Si Si Si Si Si Si Si S", "lowest_form_A": [[1.74, 0.5, 0.0], [1.96, 3.96, 1.94], [1.96, 3.96, 21.42], [5.55, 0.5, 0.0], [5.77, 3.96, 1.94], [5.77, 3.96, 21.42], [9.36, 0.5, 0.0], [9.58, 3.96, 1.94], [9.58, 3.96, 21.42], [1.29, 2.95, 0.0], [3.23, 4.45, 0.0], [5.58, 6.23, 1.33], [5.58, 6.23, 22.03], [5.1, 2.95, 0.0], [7.04, 4.45, 0.0], [9.38, 6.23, 1.33], [9.38, 6.23, 22.03], [8.91, 2.95, 0.0], [10.85, 4.45, 0.0], [13.19, 6.23, 1.33], [13.19, 6.23, 22.03], [3.79, 1.08, 3.35], [3.81, 4.6, 5.16], [1.9, 1.71, 6.57], [1.86, 5.26, 8.3], [3.77, 2.36, 9.75], [3.78, 5.78, 11.68], [3.75, 2.35, 13.6], [1.85, 5.26, 15.06], [1.9, 1.71, 16.79], [3.8, 4.59, 18.21], [3.78, 1.08, 20.01], [7.6, 1.09, 3.37], [7.62, 4.59, 5.15], [5.69, 1.72, 6.56], [5.71, 5.21, 8.35], [7.62, 2.33, 9.79], [7.67, 5.78, 11.68], [7.6, 2.33, 13.57], [5.7, 5.21, 15.01], [5.68, 1.72, 16.8], [7.62, 4.59, 18.21], [7.59, 1.09, 20.0], [11.41, 1.08, 3.36], [11.42, 4.59, 5.13], [9.53, 1.7, 6.58], [9.52, 5.18, 8.34], [11.52, 2.34, 9.82], [11.4, 5.79, 11.68], [11.5, 2.34, 13.56], [9.51, 5.18, 15.02], [9.52, 1.7, 16.79], [11.42, 4.59, 18.23], [11.4, 1.08, 20.0], [1.86, 1.62, 2.1], [3.84, 3.44, 3.07], [1.9, 5.13, 3.87], [1.9, 0.53, 4.59], [3.79, 2.28, 5.36], [1.9, 4.03, 6.33], [3.8, 5.77, 7.15], [3.8, 1.16, 7.86], [1.92, 2.93, 8.64], [3.76, 4.68, 9.58], [-0.06, 0.03, 10.41], [1.38, 1.71, 11.7], [-0.06, 0.03, 12.96], [3.75, 4.68, 13.78], [1.9, 2.93, 14.73], [3.79, 1.16, 15.49], [3.8, 5.77, 16.22], [1.89, 4.03, 17.04], [3.79, 2.28, 18.0], [1.89, 0.53, 18.77], [1.9, 5.13, 19.5], [3.83, 3.43, 20.29], [1.86, 1.62, 21.27], [5.68, 1.62, 2.1], [7.64, 3.43, 3.07], [5.71, 5.12, 3.88], [5.7, 0.53, 4.59], [7.61, 2.28, 5.39], [5.72, 4.03, 6.34], [7.62, 5.76, 7.14], [7.6, 1.2, 7.83], [5.72, 2.87, 8.65], [7.61, 4.68, 9.62], [3.81, 0.09, 10.36], [6.43, 1.72, 11.68], [8.35, 3.42, 11.68], [3.81, 0.09, 13.01], [7.6, 4.67, 13.74], [5.7, 2.86, 14.71], [7.6, 1.19, 15.53], [7.61, 5.76, 16.23], [5.71, 4.03, 17.02], [7.6, 2.28, 17.98], [5.69, 0.53, 18.77], [5.71, 5.12, 19.49], [7.64, 3.43, 20.29], [5.67, 1.62, 21.27], [9.48, 1.62, 2.1], [11.45, 3.43, 3.06], [9.51, 5.12, 3.87], [9.51, 0.53, 4.59], [11.42, 2.28, 5.38], [9.53, 4.01, 6.34], [11.4, 5.78, 7.11], [11.44, 1.17, 7.87], [9.55, 2.84, 8.69], [11.43, 4.69, 9.62], [7.68, 0.0, 10.37], [10.76, 3.42, 11.69], [7.67, 0.01, 13.0], [11.43, 4.69, 13.74], [9.54, 2.84, 14.68], [11.43, 1.17, 15.5], [11.39, 5.78, 16.26], [9.52, 4.0, 17.02], [11.41, 2.28, 17.99], [9.51, 0.53, 18.77], [9.51, 5.12, 19.49], [11.45, 3.43, 20.3], [9.48, 1.62, 21.26], [4.64, 2.93, 11.68]], "top_of_the_easiest_route_A": [[1.74, 0.5, 0.0], [1.96, 3.96, 1.94], [1.96, 3.96, 21.42], [5.55, 0.5, 0.0], [5.77, 3.96, 1.94], [5.77, 3.96, 21.42], [9.36, 0.5, 0.0], [9.58, 3.96, 1.94], [9.58, 3.96, 21.42], [1.29, 2.95, 0.0], [3.23, 4.45, 0.0], [5.58, 6.23, 1.33], [5.58, 6.23, 22.03], [5.1, 2.95, 0.0], [7.04, 4.45, 0.0], [9.38, 6.23, 1.33], [9.38, 6.23, 22.03], [8.91, 2.95, 0.0], [10.85, 4.45, 0.0], [13.19, 6.23, 1.33], [13.19, 6.23, 22.03], [3.78, 1.07, 3.35], [3.81, 4.58, 5.12], [1.9, 1.7, 6.57], [1.89, 5.21, 8.26], [3.8, 2.33, 9.77], [3.85, 5.98, 11.68], [3.77, 2.48, 13.69], [1.84, 5.26, 15.1], [1.91, 1.74, 16.81], [3.81, 4.62, 18.23], [3.78, 1.09, 20.02], [7.59, 1.08, 3.36], [7.62, 4.58, 5.14], [5.67, 1.7, 6.55], [5.69, 5.19, 8.3], [7.56, 2.28, 9.72], [7.64, 5.54, 11.6], [7.57, 2.29, 13.64], [5.7, 5.22, 15.05], [5.7, 1.73, 16.86], [7.62, 4.61, 18.22], [7.6, 1.1, 20.01], [11.41, 1.08, 3.36], [11.42, 4.58, 5.13], [9.51, 1.7, 6.56], [9.51, 5.18, 8.33], [11.47, 2.3, 9.77], [11.69, 5.65, 11.6], [11.56, 2.25, 13.56], [9.49, 5.21, 15.03], [9.53, 1.73, 16.8], [11.41, 4.61, 18.24], [11.41, 1.09, 20.01], [1.86, 1.62, 2.09], [3.84, 3.42, 3.06], [1.9, 5.12, 3.86], [1.89, 0.52, 4.59], [3.78, 2.28, 5.36], [1.91, 4.0, 6.3], [3.8, 5.75, 7.11], [3.79, 1.14, 7.89], [1.92, 2.9, 8.65], [3.8, 4.68, 9.62], [5.79, 6.32, 10.35], [0.06, -0.03, 12.96], [3.77, 4.76, 13.79], [1.89, 2.99, 14.78], [3.82, 1.18, 15.52], [3.79, 5.78, 16.24], [1.9, 4.05, 17.08], [3.8, 2.3, 18.01], [1.9, 0.55, 18.78], [1.9, 5.14, 19.51], [3.84, 3.44, 20.3], [1.86, 1.63, 21.28], [5.67, 1.62, 2.1], [7.64, 3.43, 3.06], [5.71, 5.12, 3.86], [5.69, 0.52, 4.58], [7.6, 2.28, 5.37], [5.7, 4.0, 6.31], [7.61, 5.75, 7.13], [7.6, 1.15, 7.79], [5.69, 2.86, 8.61], [7.61, 4.59, 9.53], [3.91, -0.0, 10.49], [6.39, 1.63, 11.68], [8.21, 3.3, 11.68], [2.6, 0.84, 12.88], [7.61, 4.61, 13.79], [5.72, 2.88, 14.78], [7.6, 1.19, 15.58], [7.62, 5.79, 16.23], [5.71, 4.04, 17.05], [7.62, 2.3, 18.0], [5.7, 0.54, 18.8], [5.71, 5.14, 19.5], [7.65, 3.44, 20.3], [5.67, 1.63, 21.27], [9.48, 1.62, 2.1], [11.45, 3.42, 3.06], [9.51, 5.12, 3.87], [9.51, 0.52, 4.58], [11.42, 2.27, 5.37], [9.52, 4.0, 6.33], [11.4, 5.75, 7.11], [11.42, 1.15, 7.83], [9.53, 2.83, 8.66], [11.44, 4.64, 9.55], [7.75, 0.03, 10.28], [10.12, 1.88, 11.69], [12.06, 3.39, 11.66], [7.7, 0.03, 13.06], [11.4, 4.7, 13.74], [9.57, 2.87, 14.66], [11.44, 1.17, 15.55], [11.37, 5.8, 16.25], [9.53, 4.03, 17.02], [11.42, 2.3, 18.0], [9.51, 0.55, 18.78], [9.51, 5.14, 19.5], [11.45, 3.44, 20.3], [9.48, 1.63, 21.27], [4.65, 2.87, 11.72]]}, "run_times": ["search for forms and paths on the learned potential PET-MAD, 3 runs (125 atoms): 45 to 6,338 s each on 16 vCPUs (AMD EPYC, AMD EPYC 9755, Intel Xeon).", "r²SCAN relaxations of forms, paths and saddles in our DFT code, 56 runs (95 to 125 atoms): 114 to 2,764 s each on 8 vCPUs (AMD EPYC, AMD EPYC 9755, Intel Xeon, Intel Xeon 6975P-C).", "search for forms and paths on the learned potential PET-MAD, 19 runs (95 to 125 atoms): 2 to 1,863 s each on 8 vCPUs (AMD EPYC, AMD EPYC 9755, Intel Xeon).", "r²SCAN relaxations of forms, paths and saddles in our DFT code, 16 runs (125 atoms): 9 to 34 s each on one H100.", "force constants on the learned potential PET-MAD, from which DFT's optimiser starts, 14 runs (125 atoms): 32 to 77 s each on 8 vCPUs (AMD EPYC, AMD EPYC 9755, Intel Xeon).", "r²SCAN single point, with a search for lower electronic states, in our DFT code, 17 runs (125 atoms): 30 to 55 s each on one H100.", "PBEsol stresses of the perfect crystal, for its lattice, in our DFT code (3 atoms): 6 s on 16 vCPUs (AMD EPYC).", "PBEsol single point, with a search for lower electronic states, in our DFT code, 9 runs (95 to 126 atoms): 212 to 494 s each on 8 vCPUs (AMD EPYC, AMD EPYC 9755, Intel Xeon, Intel Xeon 6975P-C).", "RPBE stresses of the perfect crystal, for its lattice, in our DFT code (3 atoms): 6 s on 16 vCPUs (AMD EPYC).", "RPBE single point, with a search for lower electronic states, in our DFT code, 9 runs (95 to 126 atoms): 197 to 732 s each on 8 vCPUs (AMD EPYC, AMD EPYC 9755, Intel Xeon).", "r²SCAN single point, with a search for lower electronic states, in our DFT code (126 atoms): 26 s on one H200.", "r²SCAN single point, with a search for lower electronic states, in our DFT code, 5 runs (95 to 96 atoms): 429 to 1,238 s each on 8 vCPUs (AMD EPYC, Intel Xeon)."]}